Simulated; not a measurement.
{"material": "C2/m NbAs₂(20-1) on Cm B₄C(010)", "family": "metals on semiconductors and insulators", "design": {"substrate": "B4C", "film": "NbAs2", "fit": 1}, "method": "One abrupt interface between two stoichiometric slabs in vacuum, at 0 K, with the film strained to the substrate. Indices are on the axes of each space group's standard setting. Each crystal was relaxed beforehand in r²SCAN+rVV10 in VASP. The learned potential PET-MAD ranked its faces and endings, and with D3 chose the arrangement, and but for magnetic metals and some other magnets set the film's thinning and inner displacements and each slab's far face, which DFT holds as they are. r²SCAN+rVV10 in our DFT code (PAW, 480 eV, dipole correction) relaxed up to 6 Å on each side of the interface, and the same atoms of each slab alone, for up to three pairs of endings. The values are those of the pair with the highest work of separation less the cost of its two cuts, which is the potential's less what the bare slabs gain in DFT. That pair's bare substrate is then looked up in a table, made once beforehand, of the slabs that this library's calculations relaxed for the same cut of that face. The lowest in the same cell and on the same k-mesh is taken, unless one on another mesh, or in a smaller cell that tiles this one, is clearly lower. Any with more paired anions is passed over. The table's slab is run as it stands, in this cell and on this k-mesh, and here it's 0.21 J/m² lower than the search's own. So the work of separation, the substrate's bare levels and the dipole are that slab's. The bare film is the search's own, and may not be its lowest. The field that carries the joined cell's band edges to the interface is still fitted with the search's own slab. Band edges are those of the unstrained bulk crystals in HSE06, plus any spin–orbit shift, lined up by the atoms' potentials in each slab's middle, and followed to the interface along any field there.", "check_against_measurements": {"summary": "The barriers were compared with published measurements on 249 pairs, whatever face was measured and with a pair's two barriers related by its measured gap, and were 0.45 eV off for electrons and 0.53 for holes (root mean square), with the largest misses on wide gaps. Their differences between two substrates under one metal beat predicting none, though for electrons only narrowly without the gaps of over 5 eV, but those between two metals on one substrate didn't: they were 0.44 eV off against 0.38, though 70% of those measured at 0.2 eV or more had the right sign. The works were compared with those of 62 pairs, mostly from liquid drops on ceramics or glass and then raised by 28% (the median by which the solid metals' calculated surface energies exceed their liquids' measured surface tensions), and were 0.76 J/m² too high on average, most of all on nitrides, SiC and diamond, and their differences were worse than predicting none (1.04 against 0.54 J/m²). The dipole is unchecked. Where two metals' barriers were calculated to differ by 0.65 eV or more, the measured difference was typically a third of that, so a ranking of metals is the calculation's, and may not hold in real contacts. The 25 electron barriers that were calculated at 0.6 eV or less, with 1.5 eV or more for holes, were 0.5 eV too low on average. About a fifth of the library was added after this comparison: most of its magnets, ordered alloys and semimetals, every crystal of over 24 atoms, and those with Pr, Nd or a noble gas. Eleven electron barriers with those metals, seven of them Cr's, were then 0.77 eV off, or 0.43 without Cr on BN, which was 2.2 eV too low. Three more were stopped unfinished.", "properties": {"electron barrier": {"bar": "missed, with an error in a change of substrate of 0.63 eV, against a bar of 0.40 and 1.31 for predicting no change", "least_change_taken_as_resolved": "0.65 eV"}, "hole barrier": {"bar": "missed, with an error in a change of substrate of 0.80 eV, against a bar of 0.40 and 1.71 for predicting no change", "least_change_taken_as_resolved": "0.8 eV"}}, "failed": {"a barrier's change between two metals on one substrate": "an error of 0.44 eV, against a bar of 0.40 and 0.38 for predicting no change", "work of separation": "an error in a change of 1.04 J/m², against a bar of 0.45 and 0.54 for predicting no change"}}, "known_limit": "Against measurements of liquid metals on crystals with a gap, this method's works of separation did worse than predicting no change. They are those of ideal, clean faces, and can be many times the measured ones, above all on diamond, SiC and nitrides.", "warnings": ["B₄C is a small ordered cell, which stands for a crystal whose mixed atoms are usually disordered. Its gap and band edges may differ from a random one's by a few tenths of an eV.", "Real boron carbide's gap is much narrower than any ordered cell's.", "Nothing tests how far the two crystals would react in time, or whether this interface could be grown. Other faces, endings or oxygen contents can give very different values."], "caution": "Some of these results are doubtful; see the notes after them.", "substrate": {"formula": "B4C", "space_group": "Cm", "lattice_lengths_A": [8.747, 5.592, 5.041], "face": "(010)", "cells_in_the_ending": 1, "outer_planes_before_relaxing": "B₂, B₂ at 0.5 Å, B₄C₃ at 1.4 Å, B₂ at 2.3 Å", "on_the_relaxed_bare_face": "each element's outermost atom lies at a depth of 0.0 Å for B and 1.7 Å for C", "hse06_gap_eV": 3.78, "r2scan_rvv10_gap_without_spin_orbit_coupling_eV": 3.19, "spin_orbit_coupling_included": false, "bare_ionisation_energy_eV": 6.68, "bare_electron_affinity_eV": 2.9}, "film": {"formula": "NbAs2", "space_group": "C2/m", "lattice_lengths_A": [9.362, 3.405, 7.82], "face": "(20-1)", "cells_in_the_ending": 1, "outer_planes_before_relaxing": "As₂, Nb at 0.8 Å, Nb at 1.9 Å, As₂ at 2.6 Å", "on_the_relaxed_bare_face": "each element's outermost atom lies at a depth of 0.0 Å for As and 0.9 Å for Nb", "note": "The lattice lengths are the unstrained crystal's, and the bare levels the strained film's.", "bare_work_function_eV": 5.08}, "fit": "5 cells of NbAs₂(20-1) on 3 of B₄C(010), with [1-32] along [100], in 115.9 Å² and 360 atoms; the film is strained by +2.4% and −3.0% in the plane and +0.3% along its normal", "values": {"electron_barrier_eV": 2.1, "hole_barrier_eV": 1.68, "work_of_separation_J_per_m2": 2.25, "shortest_distance_across_A": 1.97, "interface_dipole_eV": 0.08}, "standard_errors": {}, "definitions": {"electron_barrier_eV": "The substrate's conduction edge less the Fermi level.", "hole_barrier_eV": "The Fermi level less the substrate's valence edge.", "work_of_separation_J_per_m2": "The energy to part the interface into two relaxed slabs, with the film still strained.", "shortest_distance_across_A": "The shortest distance between an atom of the substrate and one of the film.", "interface_dipole_eV": "How far joining raises the film's levels against the substrate's, from where a common vacuum level puts them."}, "search": ["the learned potential PET-MAD, with D3's dispersion, relaxed 32 placings of 2 pairs of endings, and has a work of separation of 2.87 J/m² for this one, against its own bare slabs", "B₄C ends, before relaxing and in one cell of its face, in B₂, B₂ at 0.5 Å, B₄C₃ at 1.4 Å, B₂ at 2.3 Å", "NbAs₂ ends, before relaxing and in one cell of its face, in As₂, Nb at 0.8 Å, Nb at 1.9 Å, As₂ at 2.6 Å"], "other_endings": ["with B₄C ending in B, B₂ at 0.5 Å, B at 1.0 Å, B₄C₃ at 1.9 Å (the cut goes through a plane of B₂, and leaves it partly filled, with B), the search's own cells rank 0.76 J/m² behind in the same DFT, and that pair was taken no further"], "bonding": "shortest distance across 1.97 Å (As–B, the film's atom first); contacts within 1.17 times their covalent radii and 0.7 Å of both atoms' shortest: As–B 11.2 per nm² at 1.97–2.37 Å, As–C 2.6 per nm² at 2.12–2.19 Å, Nb–B 4.3 per nm² at 2.28–2.73 Å", "structure": {"cell_A": [[-4.211, 7.666, 0.0], [-10.913, -7.666, 0.0], [0.0, 0.0, 43.2]], "symbols": "B B B B B B B B C C C B B B B B B B B B B B B C C C B B B B B B B B B B B B C C C B B B B B B B B B B B B C C C B B B B B B B B B B B B C C C B B B B B B B B B B B B C C C B B B B B B B B B B B B C C C B B B B B B B B B B B B C C C B B B B B B B B B B B B C C C B B B B B B B B B B B B C C C B B B B B B B B B B B B C C C B B B B B B B B B B B B C C C B B B B B B B B B B B B C C C B B B B B B B B B B B B C C C B B B B B B B B B B B B C C C B B B B B B B B B B B B C C C B B B B B B B B B B B B C C C B B B B B B B B B B B B C C C B B B B As As Nb Nb As As As As Nb Nb As As As As Nb Nb As As As As Nb Nb As As As As Nb Nb As As As As Nb Nb As As As As Nb Nb As As As As Nb Nb As As As As Nb Nb As As As As Nb Nb As As As As Nb Nb As As As As Nb Nb As As As As Nb Nb As As As As Nb Nb As As As As Nb Nb As As", "substrate_atoms": 270, "positions_from_the_learned_potential_A": [[-7.08, 4.87, 6.62], [-5.67, 5.7, 6.62], [-5.67, 4.17, 7.15], [-2.86, -1.26, 7.16], [-7.19, 3.76, 7.93], [-4.58, 5.27, 7.94], [-1.31, -0.84, 7.91], [-6.78, 1.48, 7.68], [-3.81, -2.36, 7.96], [-5.77, 0.56, 8.04], [-7.81, 2.39, 8.03], [-2.9, -1.08, 8.87], [-5.62, 4.01, 8.87], [-5.0, 1.02, 9.29], [-8.55, 1.91, 9.29], [-5.61, 5.76, 9.36], [-7.12, 4.85, 9.38], [-8.56, 0.2, 9.84], [-5.0, 2.72, 9.84], [-10.92, -7.66, 10.73], [-7.54, 1.41, 10.74], [-8.51, 2.93, 10.73], [-4.7, -2.35, 10.78], [-5.9, 1.5, 10.74], [-7.83, 4.38, 10.74], [-4.94, 6.26, 10.73], [-5.01, 2.73, 11.63], [-8.55, 0.19, 11.64], [-7.11, 4.85, 12.09], [-5.61, 5.76, 12.11], [-8.55, 1.92, 12.16], [-5.0, 1.02, 12.17], [-5.62, 4.02, 12.62], [-2.91, -1.1, 12.63], [-7.15, 3.83, 13.53], [-4.61, 5.25, 13.53], [-1.37, -0.89, 13.53], [-6.82, 1.49, 13.53], [-3.79, -2.33, 13.53], [-5.73, 0.56, 13.53], [-7.89, 2.44, 13.53], [-2.91, -1.1, 14.43], [-5.62, 4.02, 14.44], [-5.0, 1.02, 14.89], [-8.55, 1.92, 14.9], [-5.61, 5.76, 14.95], [-7.11, 4.85, 14.97], [-8.55, 0.19, 15.42], [-5.01, 2.73, 15.42], [-4.21, 7.66, 16.32], [-7.55, 1.42, 16.32], [-8.51, 2.94, 16.32], [-4.72, -2.35, 16.32], [-5.9, 1.51, 16.32], [-7.84, 4.39, 16.32], [-4.95, 6.27, 16.32], [-5.01, 2.73, 17.22], [-8.55, 0.19, 17.23], [-7.11, 4.85, 17.68], [-5.61, 5.76, 17.7], [-8.55, 1.92, 17.75], [-5.0, 1.02, 17.76], [-5.62, 4.02, 18.21], [-2.91, -1.1, 18.22], [-7.16, 3.84, 19.12], [-4.61, 5.24, 19.12], [-1.36, -0.91, 19.14], [-6.78, 1.49, 19.06], [-3.79, -2.33, 19.14], [-5.72, 0.54, 19.11], [-7.86, 2.42, 19.1], [-2.86, -1.11, 20.05], [-5.64, 4.01, 20.02], [-5.01, 0.99, 20.47], [-8.55, 1.87, 20.43], [-5.53, 5.7, 20.61], [-7.1, 4.85, 20.59], [-8.64, 0.11, 20.93], [-5.06, 2.72, 20.98], [-15.02, -0.07, 21.77], [-7.56, 1.31, 21.79], [-8.43, 2.89, 21.84], [-4.75, -2.51, 22.54], [-5.94, 1.44, 21.84], [-7.92, 4.37, 21.8], [-4.63, 6.14, 21.81], [-5.12, 2.69, 22.79], [-8.69, 0.13, 22.68], [-8.49, 1.77, 23.15], [-5.09, 1.03, 23.28], [-12.95, -2.79, 6.62], [-11.55, -1.96, 6.62], [-11.55, -3.5, 7.15], [-12.94, -1.26, 7.16], [-2.15, 3.76, 7.93], [-10.45, -2.39, 7.94], [-11.4, -0.84, 7.91], [-1.74, 1.48, 7.68], [-2.98, 5.3, 7.96], [-0.73, 0.56, 8.04], [-2.77, 2.39, 8.03], [-12.98, -1.08, 8.87], [-11.49, -3.66, 8.87], [-10.87, -6.65, 9.29], [-3.51, 1.91, 9.29], [-11.48, -1.91, 9.36], [-12.99, -2.82, 9.38], [-3.52, 0.2, 9.84], [-10.88, -4.94, 9.84], [-10.09, 0.01, 10.73], [-2.5, 1.41, 10.74], [-3.47, 2.93, 10.73], [-3.87, 5.32, 10.78], [-0.86, 1.5, 10.74], [-2.79, 4.38, 10.74], [-10.81, -1.41, 10.73], [-10.88, -4.93, 11.63], [-3.51, 0.19, 11.64], [-12.98, -2.82, 12.09], [-11.48, -1.91, 12.11], [-3.51, 1.92, 12.16], [-10.87, -6.65, 12.17], [-11.49, -3.64, 12.62], [-12.99, -1.1, 12.63], [-2.11, 3.83, 13.53], [-10.49, -2.41, 13.53], [-11.45, -0.89, 13.53], [-1.78, 1.49, 13.53], [-2.96, 5.34, 13.53], [-0.69, 0.56, 13.53], [-2.85, 2.44, 13.53], [-12.99, -1.1, 14.43], [-11.49, -3.64, 14.44], [-10.87, -6.65, 14.89], [-3.51, 1.92, 14.9], [-11.48, -1.91, 14.95], [-12.98, -2.82, 14.97], [-3.51, 0.19, 15.42], [-10.88, -4.93, 15.42], [-10.08, -0.0, 16.32], [-2.51, 1.42, 16.32], [-3.47, 2.94, 16.32], [-3.89, 5.32, 16.32], [-0.86, 1.51, 16.32], [-2.8, 4.39, 16.32], [-10.82, -1.4, 16.32], [-10.88, -4.93, 17.22], [-3.51, 0.19, 17.23], [-12.98, -2.82, 17.68], [-11.48, -1.91, 17.7], [-3.51, 1.92, 17.75], [-10.87, -6.65, 17.76], [-11.49, -3.64, 18.21], [-12.99, -1.1, 18.22], [-2.12, 3.83, 19.11], [-10.49, -2.41, 19.16], [-11.44, -0.91, 19.13], [-1.8, 1.47, 19.06], [-2.97, 5.33, 19.09], [-0.69, 0.56, 19.1], [-2.85, 2.43, 19.13], [-12.98, -1.1, 19.98], [-11.53, -3.62, 20.05], [-10.89, -6.61, 20.43], [-3.53, 1.91, 20.49], [-11.53, -1.93, 20.61], [-13.05, -2.8, 20.53], [-3.5, 0.16, 21.02], [-10.91, -4.89, 21.01], [-10.22, -0.02, 21.86], [-2.52, 1.42, 21.91], [-3.56, 2.99, 21.87], [-3.64, 5.37, 22.72], [-0.88, 1.48, 21.85], [-2.99, 4.42, 21.75], [-10.95, -1.43, 22.03], [-10.83, -5.07, 22.75], [-3.57, 0.29, 22.81], [-3.54, 1.97, 23.28], [-10.85, -6.76, 23.14], [-7.91, -2.79, 6.62], [-6.5, -1.96, 6.62], [-6.5, -3.5, 7.15], [-7.9, -1.26, 7.16], [-8.02, -3.9, 7.93], [-5.41, -2.39, 7.94], [-6.35, -0.84, 7.91], [-11.82, 1.48, 7.68], [-8.85, -2.36, 7.96], [-10.82, 0.56, 8.04], [-8.64, -5.28, 8.03], [-7.94, -1.08, 8.87], [-6.45, -3.66, 8.87], [-10.04, 1.02, 9.29], [-9.38, -5.76, 9.29], [-6.44, -1.91, 9.36], [-7.95, -2.82, 9.38], [-13.6, 0.2, 9.84], [-10.05, 2.72, 9.84], [-5.05, 0.01, 10.73], [-12.58, 1.41, 10.74], [-9.34, -4.74, 10.73], [-9.74, -2.35, 10.78], [-10.94, 1.5, 10.74], [-8.66, -3.28, 10.74], [-5.77, -1.41, 10.73], [-10.05, 2.73, 11.63], [-13.59, 0.19, 11.64], [-7.94, -2.82, 12.09], [-6.44, -1.91, 12.11], [-9.38, -5.74, 12.16], [-10.04, 1.02, 12.17], [-6.45, -3.64, 12.62], [-7.95, -1.1, 12.63], [-7.98, -3.83, 13.53], [-5.44, -2.41, 13.53], [-6.41, -0.89, 13.53], [-11.86, 1.49, 13.53], [-8.83, -2.33, 13.53], [-10.78, 0.56, 13.53], [-8.72, -5.23, 13.53], [-7.95, -1.1, 14.43], [-6.45, -3.64, 14.44], [-10.04, 1.02, 14.89], [-9.38, -5.74, 14.9], [-6.44, -1.91, 14.95], [-7.94, -2.82, 14.97], [-13.59, 0.19, 15.42], [-10.05, 2.73, 15.42], [-5.04, -0.0, 16.32], [-12.59, 1.42, 16.32], [-9.34, -4.73, 16.32], [-9.76, -2.35, 16.32], [-10.94, 1.51, 16.32], [-8.67, -3.28, 16.32], [-5.78, -1.4, 16.32], [-10.05, 2.73, 17.22], [-13.59, 0.19, 17.23], [-7.94, -2.82, 17.68], [-6.44, -1.91, 17.7], [-9.38, -5.74, 17.75], [-10.04, 1.02, 17.76], [-6.45, -3.64, 18.21], [-7.95, -1.1, 18.22], [-7.97, -3.82, 19.12], [-5.44, -2.41, 19.14], [-6.41, -0.91, 19.13], [-11.89, 1.48, 19.04], [-8.84, -2.34, 19.12], [-10.8, 0.56, 19.09], [-8.72, -5.2, 19.1], [-7.96, -1.13, 19.99], [-6.45, -3.64, 20.04], [-10.09, 1.02, 20.43], [-9.39, -5.69, 20.44], [-6.43, -1.93, 20.59], [-7.97, -2.81, 20.58], [-13.56, 0.25, 20.87], [-10.02, 2.76, 20.99], [-5.05, -0.05, 21.91], [-12.56, 1.51, 21.83], [-9.34, -4.68, 21.89], [-9.71, -2.23, 22.46], [-10.95, 1.56, 21.84], [-8.85, -3.21, 21.79], [-5.59, -1.49, 21.82], [-9.9, 2.72, 22.78], [-13.5, 0.26, 22.65], [-9.33, -5.78, 23.28], [-10.07, 1.07, 23.18], [-0.8, 0.01, 36.58], [-4.28, 1.63, 36.36], [-1.84, 2.37, 35.74], [-6.16, 2.64, 34.68], [-3.69, 3.32, 34.1], [-1.73, 0.45, 33.83], [-10.41, -6.4, 31.97], [-3.08, 3.0, 31.74], [-1.96, 0.62, 31.13], [-4.94, 3.94, 30.04], [-3.82, 1.56, 29.43], [-11.43, -5.9, 29.25], [-5.18, 4.12, 27.27], [-3.21, 1.18, 27.12], [-11.7, -5.74, 26.59], [-5.02, 2.02, 25.4], [-2.6, 2.9, 24.83], [-0.66, 0.01, 24.74], [-10.37, -4.59, 36.58], [-2.93, 4.7, 36.36], [-11.41, -2.23, 35.74], [-4.81, 5.7, 34.68], [-13.26, -1.28, 34.1], [-11.3, -4.15, 33.83], [-9.07, -3.33, 31.97], [-12.65, -1.6, 31.74], [-11.53, -3.98, 31.13], [-14.51, -0.66, 30.04], [-13.39, -3.04, 29.43], [-10.07, -2.84, 29.22], [-14.74, -0.51, 27.34], [-12.74, -3.27, 27.08], [-10.25, -2.64, 26.53], [-3.67, 5.26, 25.29], [-12.65, -1.33, 23.58], [-10.55, -4.41, 24.68], [-9.03, -1.53, 36.58], [-12.51, 0.1, 36.36], [-10.07, 0.83, 35.74], [-10.18, -6.56, 34.68], [-11.92, 1.79, 34.1], [-9.96, -1.08, 33.83], [-7.73, -0.26, 31.97], [-11.31, 1.47, 31.74], [-10.19, -0.92, 31.13], [-8.96, -5.26, 30.04], [-12.05, 0.03, 29.43], [-8.76, 0.23, 29.25], [-9.19, -5.07, 27.34], [-11.51, -0.37, 27.07], [-8.99, 0.32, 26.61], [-13.35, 0.72, 25.43], [-10.87, 1.19, 24.98], [-8.71, -1.48, 24.31], [-7.69, 1.54, 36.58], [-6.96, -4.5, 36.36], [-8.73, 3.9, 35.74], [-8.84, -3.5, 34.68], [-6.37, -2.81, 34.1], [-8.62, 1.98, 33.83], [-6.39, 2.8, 31.97], [-5.76, -3.13, 31.74], [-8.85, 2.15, 31.13], [-7.62, -2.19, 30.04], [-10.71, 3.09, 29.43], [-7.39, 3.29, 29.2], [-7.79, -2.07, 27.28], [-10.09, 2.8, 27.1], [-7.63, 3.5, 26.46], [-7.8, -3.98, 25.35], [-5.37, -3.33, 24.37], [-7.57, 1.57, 24.86], [-6.35, 4.61, 36.58], [-5.62, -1.44, 36.36], [-3.18, -0.7, 35.74], [-7.5, -0.43, 34.68], [-5.03, 0.26, 34.1], [-7.28, 5.05, 33.83], [-5.05, 5.87, 31.97], [-4.42, -0.06, 31.74], [-7.51, 5.21, 31.13], [-6.28, 0.88, 30.04], [-5.16, -1.51, 29.43], [-6.06, 6.36, 29.23], [-6.5, 1.03, 27.37], [-4.57, -1.85, 27.08], [-2.06, -1.2, 26.54], [-6.36, -0.84, 25.35], [-3.8, -0.52, 24.7], [-5.9, 4.24, 24.22]], "relaxed_positions_A": [[-7.08, 4.87, 6.62], [-5.67, 5.7, 6.62], [-5.67, 4.17, 7.15], [-2.86, -1.26, 7.16], [-7.19, 3.76, 7.93], [-4.58, 5.27, 7.94], [-1.31, -0.84, 7.91], [-6.78, 1.48, 7.68], [-3.81, -2.36, 7.96], [-5.77, 0.56, 8.04], [-7.81, 2.39, 8.03], [-2.9, -1.08, 8.87], [-5.62, 4.01, 8.87], [-5.0, 1.02, 9.29], [-8.55, 1.91, 9.29], [-5.61, 5.76, 9.36], [-7.12, 4.85, 9.38], [-8.56, 0.2, 9.84], [-5.0, 2.72, 9.84], [-10.92, -7.66, 10.73], [-7.54, 1.41, 10.74], [-8.51, 2.93, 10.73], [-4.7, -2.35, 10.78], [-5.9, 1.5, 10.74], [-7.83, 4.38, 10.74], [-4.94, 6.26, 10.73], [-5.01, 2.73, 11.63], [-8.55, 0.19, 11.64], [-7.11, 4.85, 12.09], [-5.61, 5.76, 12.11], [-8.55, 1.92, 12.16], [-5.0, 1.02, 12.17], [-5.62, 4.02, 12.62], [-2.91, -1.1, 12.63], [-7.15, 3.83, 13.53], [-4.61, 5.25, 13.53], [-1.37, -0.89, 13.53], [-6.82, 1.49, 13.53], [-3.79, -2.33, 13.53], [-5.73, 0.56, 13.53], [-7.89, 2.44, 13.53], [-2.91, -1.1, 14.43], [-5.62, 4.02, 14.44], [-5.0, 1.02, 14.89], [-8.55, 1.92, 14.9], [-5.61, 5.76, 14.95], [-7.11, 4.85, 14.97], [-8.55, 0.19, 15.42], [-5.01, 2.73, 15.42], [-4.21, 7.66, 16.32], [-7.55, 1.42, 16.32], [-8.51, 2.94, 16.32], [-4.72, -2.35, 16.32], [-5.9, 1.51, 16.32], [-7.84, 4.39, 16.32], [-4.95, 6.27, 16.32], [-5.01, 2.73, 17.22], [-8.55, 0.19, 17.23], [-7.11, 4.85, 17.68], [-5.61, 5.76, 17.7], [-8.55, 1.92, 17.75], [-5.0, 1.02, 17.76], [-5.62, 4.02, 18.21], [-2.91, -1.1, 18.22], [-7.16, 3.85, 19.13], [-4.61, 5.25, 19.09], [-1.35, -0.91, 19.14], [-6.8, 1.49, 19.11], [-3.78, -2.32, 19.17], [-5.72, 0.55, 19.12], [-7.88, 2.43, 19.11], [-2.83, -1.1, 20.09], [-5.62, 4.01, 19.98], [-4.98, 1.01, 20.47], [-8.56, 1.88, 20.46], [-5.48, 5.67, 20.59], [-7.06, 4.84, 20.63], [-8.64, 0.1, 20.93], [-5.03, 2.76, 20.93], [-14.94, -0.23, 21.79], [-7.57, 1.3, 21.81], [-8.45, 2.88, 21.92], [-4.68, -2.37, 22.3], [-5.94, 1.47, 21.84], [-7.76, 4.33, 22.01], [-4.48, 5.9, 21.86], [-5.16, 2.78, 22.69], [-8.71, 0.05, 22.68], [-8.52, 1.67, 23.21], [-5.1, 1.15, 23.26], [-12.95, -2.79, 6.62], [-11.55, -1.96, 6.62], [-11.55, -3.5, 7.15], [-12.94, -1.26, 7.16], [-2.15, 3.76, 7.93], [-10.45, -2.39, 7.94], [-11.4, -0.84, 7.91], [-1.74, 1.48, 7.68], [-2.98, 5.3, 7.96], [-0.73, 0.56, 8.04], [-2.77, 2.39, 8.03], [-12.98, -1.08, 8.87], [-11.49, -3.66, 8.87], [-10.87, -6.65, 9.29], [-3.51, 1.91, 9.29], [-11.48, -1.91, 9.36], [-12.99, -2.82, 9.38], [-3.52, 0.2, 9.84], [-10.88, -4.94, 9.84], [-10.09, 0.01, 10.73], [-2.5, 1.41, 10.74], [-3.47, 2.93, 10.73], [-3.87, 5.32, 10.78], [-0.86, 1.5, 10.74], [-2.79, 4.38, 10.74], [-10.81, -1.41, 10.73], [-10.88, -4.93, 11.63], [-3.51, 0.19, 11.64], [-12.98, -2.82, 12.09], [-11.48, -1.91, 12.11], [-3.51, 1.92, 12.16], [-10.87, -6.65, 12.17], [-11.49, -3.64, 12.62], [-12.99, -1.1, 12.63], [-2.11, 3.83, 13.53], [-10.49, -2.41, 13.53], [-11.45, -0.89, 13.53], [-1.78, 1.49, 13.53], [-2.96, 5.34, 13.53], [-0.69, 0.56, 13.53], [-2.85, 2.44, 13.53], [-12.99, -1.1, 14.43], [-11.49, -3.64, 14.44], [-10.87, -6.65, 14.89], [-3.51, 1.92, 14.9], [-11.48, -1.91, 14.95], [-12.98, -2.82, 14.97], [-3.51, 0.19, 15.42], [-10.88, -4.93, 15.42], [-10.08, -0.0, 16.32], [-2.51, 1.42, 16.32], [-3.47, 2.94, 16.32], [-3.89, 5.32, 16.32], [-0.86, 1.51, 16.32], [-2.8, 4.39, 16.32], [-10.82, -1.4, 16.32], [-10.88, -4.93, 17.22], [-3.51, 0.19, 17.23], [-12.98, -2.82, 17.68], [-11.48, -1.91, 17.7], [-3.51, 1.92, 17.75], [-10.87, -6.65, 17.76], [-11.49, -3.64, 18.21], [-12.99, -1.1, 18.22], [-2.12, 3.84, 19.11], [-10.5, -2.43, 19.15], [-11.44, -0.9, 19.11], [-1.79, 1.49, 19.1], [-2.98, 5.35, 19.06], [-0.7, 0.56, 19.11], [-2.85, 2.44, 19.12], [-12.97, -1.06, 19.94], [-11.57, -3.64, 20.08], [-10.88, -6.67, 20.46], [-3.49, 1.99, 20.52], [-11.54, -1.93, 20.56], [-13.13, -2.71, 20.5], [-3.48, 0.21, 21.05], [-10.92, -4.94, 21.06], [-10.24, -0.09, 21.85], [-2.5, 1.47, 21.94], [-3.6, 3.23, 21.92], [-4.89, 5.56, 23.38], [-0.85, 1.42, 21.9], [-3.16, 4.85, 21.79], [-11.03, -1.49, 22.0], [-10.82, -5.17, 22.83], [-3.59, 0.37, 22.85], [-3.59, 2.08, 23.25], [-10.78, -6.85, 23.19], [-7.91, -2.79, 6.62], [-6.5, -1.96, 6.62], [-6.5, -3.5, 7.15], [-7.9, -1.26, 7.16], [-8.02, -3.9, 7.93], [-5.41, -2.39, 7.94], [-6.35, -0.84, 7.91], [-11.82, 1.48, 7.68], [-8.85, -2.36, 7.96], [-10.82, 0.56, 8.04], [-8.64, -5.28, 8.03], [-7.94, -1.08, 8.87], [-6.45, -3.66, 8.87], [-10.04, 1.02, 9.29], [-9.38, -5.76, 9.29], [-6.44, -1.91, 9.36], [-7.95, -2.82, 9.38], [-13.6, 0.2, 9.84], [-10.05, 2.72, 9.84], [-5.05, 0.01, 10.73], [-12.58, 1.41, 10.74], [-9.34, -4.74, 10.73], [-9.74, -2.35, 10.78], [-10.94, 1.5, 10.74], [-8.66, -3.28, 10.74], [-5.77, -1.41, 10.73], [-10.05, 2.73, 11.63], [-13.59, 0.19, 11.64], [-7.94, -2.82, 12.09], [-6.44, -1.91, 12.11], [-9.38, -5.74, 12.16], [-10.04, 1.02, 12.17], [-6.45, -3.64, 12.62], [-7.95, -1.1, 12.63], [-7.98, -3.83, 13.53], [-5.44, -2.41, 13.53], [-6.41, -0.89, 13.53], [-11.86, 1.49, 13.53], [-8.83, -2.33, 13.53], [-10.78, 0.56, 13.53], [-8.72, -5.23, 13.53], [-7.95, -1.1, 14.43], [-6.45, -3.64, 14.44], [-10.04, 1.02, 14.89], [-9.38, -5.74, 14.9], [-6.44, -1.91, 14.95], [-7.94, -2.82, 14.97], [-13.59, 0.19, 15.42], [-10.05, 2.73, 15.42], [-5.04, -0.0, 16.32], [-12.59, 1.42, 16.32], [-9.34, -4.73, 16.32], [-9.76, -2.35, 16.32], [-10.94, 1.51, 16.32], [-8.67, -3.28, 16.32], [-5.78, -1.4, 16.32], [-10.05, 2.73, 17.22], [-13.59, 0.19, 17.23], [-7.94, -2.82, 17.68], [-6.44, -1.91, 17.7], [-9.38, -5.74, 17.75], [-10.04, 1.02, 17.76], [-6.45, -3.64, 18.21], [-7.95, -1.1, 18.22], [-7.97, -3.82, 19.13], [-5.44, -2.41, 19.16], [-6.41, -0.9, 19.14], [-11.91, 1.49, 19.08], [-8.84, -2.34, 19.12], [-10.81, 0.57, 19.09], [-8.73, -5.2, 19.12], [-7.96, -1.14, 20.0], [-6.45, -3.63, 20.05], [-10.09, 1.0, 20.44], [-9.4, -5.71, 20.47], [-6.44, -1.92, 20.62], [-7.96, -2.82, 20.6], [-13.55, 0.23, 20.87], [-10.04, 2.75, 21.04], [-5.05, -0.02, 21.93], [-12.57, 1.45, 21.86], [-9.34, -4.72, 21.96], [-9.79, -2.31, 22.41], [-10.95, 1.51, 21.85], [-8.86, -3.25, 21.81], [-5.69, -1.43, 21.95], [-9.92, 2.66, 22.85], [-13.47, 0.16, 22.64], [-9.27, -5.88, 23.38], [-10.11, 0.98, 23.2], [-0.94, -0.26, 36.64], [-4.42, 1.36, 36.41], [-1.98, 2.1, 35.8], [-6.3, 2.37, 34.74], [-3.83, 3.06, 34.16], [-1.87, 0.18, 33.89], [-10.55, -6.66, 32.02], [-3.22, 2.74, 31.79], [-2.1, 0.35, 31.19], [-5.08, 3.68, 30.1], [-3.96, 1.29, 29.49], [-11.56, -6.17, 29.26], [-5.31, 3.91, 27.2], [-3.34, 0.92, 27.19], [-11.86, -5.94, 26.56], [-5.13, 1.71, 25.46], [-2.77, 2.89, 24.93], [-0.8, -0.23, 24.64], [-10.51, -4.86, 36.64], [-3.08, 4.43, 36.41], [-11.56, -2.5, 35.8], [-4.96, 5.44, 34.74], [-13.4, -1.54, 34.16], [-11.45, -4.42, 33.89], [-9.21, -3.6, 32.02], [-12.79, -1.86, 31.79], [-11.67, -4.25, 31.19], [-14.65, -0.92, 30.1], [-13.53, -3.31, 29.49], [-10.18, -3.15, 29.25], [-14.89, -0.61, 27.47], [-12.84, -3.51, 27.19], [-10.38, -2.96, 26.52], [-3.74, 5.29, 25.51], [-12.82, -1.73, 23.21], [-11.32, -4.15, 24.51], [-9.17, -1.79, 36.64], [-12.65, -0.17, 36.41], [-10.22, 0.57, 35.8], [-10.32, -6.83, 34.74], [-12.06, 1.52, 34.16], [-10.11, -1.35, 33.89], [-7.87, -0.53, 32.02], [-11.45, 1.2, 31.79], [-10.33, -1.18, 31.19], [-9.1, -5.52, 30.1], [-12.19, -0.24, 29.49], [-8.88, -0.06, 29.28], [-9.39, -5.38, 27.34], [-11.6, -0.67, 27.13], [-9.07, 0.03, 26.63], [-13.43, 0.27, 25.45], [-10.97, 0.82, 24.98], [-8.84, -1.68, 24.29], [-7.83, 1.27, 36.64], [-7.1, -4.77, 36.41], [-8.88, 3.63, 35.8], [-8.98, -3.76, 34.74], [-6.51, -3.08, 34.16], [-8.77, 1.72, 33.89], [-6.53, 2.54, 32.02], [-5.9, -3.4, 31.79], [-8.99, 1.88, 31.19], [-7.76, -2.46, 30.1], [-10.85, 2.82, 29.49], [-7.53, 3.0, 29.24], [-7.92, -2.35, 27.27], [-10.27, 2.47, 27.12], [-7.8, 3.2, 26.53], [-8.03, -4.47, 25.36], [-5.65, -3.73, 24.63], [-7.6, 1.3, 24.91], [-6.49, 4.34, 36.64], [-5.76, -1.7, 36.41], [-3.32, -0.97, 35.8], [-7.64, -0.7, 34.74], [-5.17, -0.01, 34.16], [-7.42, 4.78, 33.89], [-5.19, 5.6, 32.02], [-4.56, -0.33, 31.79], [-7.65, 4.95, 31.19], [-6.42, 0.61, 30.1], [-5.3, -1.78, 29.49], [-6.19, 6.08, 29.27], [-6.62, 0.77, 27.43], [-4.69, -2.11, 27.1], [-2.17, -1.36, 26.6], [-6.47, -1.23, 25.29], [-3.92, -0.61, 24.75], [-6.4, 4.2, 23.64]], "largest_force_eV_per_A": 0.046}, "notes_on_the_results": {"warnings": ["Alone, the slab of B₄C has states deep in its gap, as a face that isn't fully reconstructed does. Its bare levels, the dipole and the work may therefore be far from a real surface's, and so may the line-up where the crystals hardly bond.", "NbAs₂ has few states at its Fermi level, which its faces, strain or doping can therefore move, and it's calculated without spin–orbit coupling.", "The joined cell has rearranged, moving an atom of B in B₄C by 1.8 Å and an atom of As in NbAs₂ by 1.7 Å, and another search could end elsewhere.", "The crystals have begun to react or mix, and the values include that. These atoms have lost at least half of their shortest bonds to their own crystal, and are bonded to the other: 1 B of B₄C (from C to As).", "Alone, the slab of B₄C has rearranged, moving an atom of B by 1.9 Å. Its bare levels are that slab's, and the work is measured against it.", "The method joins the film to the table's slab again only where under 0.5 J/m² of work is left, so this joined cell is the search's own, and may not be the lowest. A lower one would have a higher work, and could have another line-up and dipole.", "The comparison with measurements had each search's own bare slabs and joined cell, so it doesn't test a work that is found this way."]}, "run_times": ["structure search with the learned potential PET-MAD and D3 (360 atoms): 1,649 s on 16 vCPUs (AMD EPYC).", "r²SCAN+rVV10 potentials and edges of a bulk crystal in our DFT code (15 atoms): 5 s on 16 vCPUs (AMD EPYC).", "HSE06 band edges of a bulk crystal in our DFT code (15 atoms): 6 s on 16 vCPUs (AMD EPYC).", "r²SCAN+rVV10 relaxation of a slab in our DFT code, 6 runs (90 to 360 atoms): 183 to 3,762 s each on 16 vCPUs (Intel Xeon).", "r²SCAN+rVV10 single point of a slab in our DFT code, 2 runs (360 atoms): 689 to 1,012 s each on 60 vCPUs (AMD EPYC, Intel Xeon).", "r²SCAN+rVV10 single point of a slab in our DFT code, 3 runs (90 to 270 atoms): 138 to 869 s each on 16 vCPUs (Intel Xeon).", "r²SCAN+rVV10 single point of the table's slab in our DFT code (270 atoms): 485 s on 16 vCPUs (Intel Xeon).", "HSE06 band edges of B₄C, at listed points and over the zone, in our DFT code (15 atoms): 14 s on 16 vCPUs (AMD EPYC)."]}